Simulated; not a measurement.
{"formula": "Sr3Sc2Si3O12", "space_group": "Ia-3d", "property": "effective masses", "method": {"name": "r²SCAN without spin–orbit coupling or phonons, as the bare bands' conductivity masses, averaged over each edge's carriers at 300 K", "program": "The DFT code and BoltzTraP2 26.3.1", "known_error": "We have no test on bands as narrow as its holes', whose masses depend strongly on the functional, and whose real carriers often hop as small polarons, while in our tests the electrons' masses of 12 semiconductors were 8% off HSE06's."}, "notes": ["The distance to the next band is the least at one k-point, among the states within 0.1 eV of the edge.", "The remaining notes are on the crystal's structure and ground state.", "The gap in r²SCAN is typically 20 to 30% too narrow, by our tests."], "values": {"electron_mass_mₑ": 0.86, "electron_density_of_states_mass_mₑ": 0.83, "effective_density_of_conduction_states_at_300_K_per_cm3": 1.9e+19, "conduction_bottom_at": "Γ", "distance_to_the_next_conduction_band_eV": 0.71, "hole_mass_mₑ": 4.6, "hole_density_of_states_mass_mₑ": 7.0, "effective_density_of_valence_states_at_300_K_per_cm3": 4.6e+20, "valence_top_at": "Γ", "distance_to_the_next_valence_band_eV": 0.0}, "structure": {"cell": {"a": 12.548}, "sites": [["Sr", "24c", 0.125, 0, 0.25], ["Sc", "16a", 0, 0, 0], ["Si", "24d", 0.375, 0, 0.25], ["O", "96h", 0.0437, 0.0454, 0.6569]], "relaxed_in": "r²SCAN", "starting_structure": "a guess, made by putting other elements into another crystal's structure, and relaxing or resizing it with learned potentials"}, "ground_state": {"method": "r²SCAN", "program": "dft", "energy_above_hull_meV_per_atom": 4, "magnetic_order": "none"}, "notes_on_the_results": {"notes": ["Four bands meet at the valence top, to within 5 meV."]}, "run_times": {"this_property": ["r²SCAN single point with band energies, 6 runs (80 atoms, 3×3×3 k-mesh): from 12 s (bands at 8 k-points) to 9.4 min (bands at 320 k-points) on 16 vCPUs, summing to 15 min.", "BoltzTraP2, band interpolation and Boltzmann transport (80 atoms, 26 bands, 87 irreducible k-points): 4 s on 4 vCPUs (AMD EPYC).", "Together these used 4.0 vCPU-hours."]}}